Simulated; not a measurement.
{"series": "The cleavage of spinel MgAl2O4", "what_changes": "the plane", "about": "These values are gathered from the members' own records, and the series may have further members that aren't given here. A pair of members is compared in the methods that have both. The methods disagree on it if two put it in opposite orders, each by more than any stated margin, and it's otherwise too close to tell if one is within that margin. Signs are counted likewise. A percentage is null where the mean size is within the margin. Agreement between methods doesn't show that they're right.", "quantities": [{"quantity": "the lowest relaxed work of separation, in J/m²", "methods_and_checks": ["The work of separation is the energy to part the crystal at a cut, per unit area, and so is the sum of the two new faces' energies. The rigid one moves the two sides apart with no atom relaxed, and the traction is its slope with the opening. r²SCAN relaxed a member in VASP 6.6.1 (a patched build), and any other functional is a single point on its structures, strained to its own lattice but for HSE06 and r²SCAN+rVV10. On the cases calculated so far, the main method missed its check against published measurements, most of them taken from abstracts or at second hand: Griffith's toughness was off by 31% (0.18 MPa√m) at the median of 37 measured planes of brittle crystals, and too low in 25, and the order was right in 92% of the pairs whose measurements differ by over 30%. The plane of lowest toughness was one that is seen to cleave most readily in 36 of 47 crystals."], "members": [{"member": "(1 1 1)", "note": "No wider cell was searched. The clean slab's relaxation reaches its held middle, whose bonds changed by up to 1.3% and whose forces reach 1.4 eV/Å. So a thicker slab may give a lower work. The clean slab relaxed without the dipole correction, though its faces' levels differ by 4.2 eV. With it its ions would move a little, and those levels with them. The cut's two faces differ, and charge or a field can pass between them through so thin a slab. The work may then depend on its thickness. The rigid cut has no gap, as is usual for a polar cut, whose work may be much lower with a stepped cut in a larger cell than was searched.", "r2SCAN": 5.59, "PBEsol": 5.26, "r2SCAN+rVV10": 5.98, "HSE06": 5.37}, {"member": "(1 0 0)", "note": "No wider cell was searched. Atoms over 2 Å below the clean slab's faces moved by up to 1.8 Å, which in a metastable crystal may begin another phase. Part of the gain would then be the crystal's, and grow with the slab's thickness. The cut's two faces differ, and charge or a field can pass between them through so thin a slab. The work may then depend on its thickness. The rigid cut has no gap, as is usual for a polar cut, whose work may be much lower with a stepped cut in a larger cell than was searched.", "r2SCAN": 4.23, "PBEsol": 4.08, "r2SCAN+rVV10": 4.66, "HSE06": 3.96}, {"member": "(3 1 1)", "note": "No wider cell was searched. The clean slab's relaxation reaches its held middle, whose bonds changed by up to 3.6% and whose forces reach 1.5 eV/Å. So a thicker slab may give a lower work. The cut's two faces differ, and charge or a field can pass between them through so thin a slab. The work may then depend on its thickness. The rigid cut has no gap, as is usual for a polar cut, whose work may be much lower with a stepped cut in a larger cell than was searched.", "r2SCAN": 4.13, "PBEsol": 3.88, "r2SCAN+rVV10": 4.53, "HSE06": 3.85}], "agreement": {"margin": 0.03, "all methods": {"on_each_member's_sign": {"agree": 3, "disagree": 0}, "on_each_pair's_order": {"agree": 3, "disagree": 0}}, "PBEsol against r2SCAN": {"on_each_member's_sign": {"agree": 3, "disagree": 0}, "on_each_pair's_order": {"agree": 3, "disagree": 0}, "mean_difference": -0.243, "mean_absolute_difference_as_percent_of_the_mean_size": 5.2, "mean_absolute_difference_in_changes_between_members_as_percent_of_their_mean_size": 12.3}, "r2SCAN+rVV10 against r2SCAN": {"on_each_member's_sign": {"agree": 3, "disagree": 0}, "on_each_pair's_order": {"agree": 3, "disagree": 0}, "mean_difference": 0.407, "mean_absolute_difference_as_percent_of_the_mean_size": 8.7, "mean_absolute_difference_in_changes_between_members_as_percent_of_their_mean_size": 2.7}, "HSE06 against r2SCAN": {"on_each_member's_sign": {"agree": 3, "disagree": 0}, "on_each_pair's_order": {"agree": 3, "disagree": 0}, "mean_difference": -0.257, "mean_absolute_difference_as_percent_of_the_mean_size": 5.5, "mean_absolute_difference_in_changes_between_members_as_percent_of_their_mean_size": 4.1}}}, {"quantity": "the rigid work of separation, in J/m²", "methods_and_checks": ["The work of separation is the energy to part the crystal at a cut, per unit area, and so is the sum of the two new faces' energies. The rigid one moves the two sides apart with no atom relaxed, and the traction is its slope with the opening. r²SCAN relaxed a member in VASP 6.6.1 (a patched build), and any other functional is a single point on its structures, strained to its own lattice but for HSE06 and r²SCAN+rVV10. On the cases calculated so far, the main method missed its check against published measurements, most of them taken from abstracts or at second hand: Griffith's toughness was off by 31% (0.18 MPa√m) at the median of 37 measured planes of brittle crystals, and too low in 25, and the order was right in 92% of the pairs whose measurements differ by over 30%. The plane of lowest toughness was one that is seen to cleave most readily in 36 of 47 crystals."], "members": [{"member": "(1 1 1)", "note": "No wider cell was searched. The clean slab's relaxation reaches its held middle, whose bonds changed by up to 1.3% and whose forces reach 1.4 eV/Å. So a thicker slab may give a lower work. The clean slab relaxed without the dipole correction, though its faces' levels differ by 4.2 eV. With it its ions would move a little, and those levels with them. The cut's two faces differ, and charge or a field can pass between them through so thin a slab. The work may then depend on its thickness. The rigid cut has no gap, as is usual for a polar cut, whose work may be much lower with a stepped cut in a larger cell than was searched.", "r2SCAN": 6.99, "PBEsol": 6.59, "r2SCAN+rVV10": 7.33}, {"member": "(1 0 0)", "note": "No wider cell was searched. Atoms over 2 Å below the clean slab's faces moved by up to 1.8 Å, which in a metastable crystal may begin another phase. Part of the gain would then be the crystal's, and grow with the slab's thickness. The cut's two faces differ, and charge or a field can pass between them through so thin a slab. The work may then depend on its thickness. The rigid cut has no gap, as is usual for a polar cut, whose work may be much lower with a stepped cut in a larger cell than was searched.", "r2SCAN": 5.74, "PBEsol": 5.38, "r2SCAN+rVV10": 6.1}, {"member": "(3 1 1)", "note": "No wider cell was searched. The clean slab's relaxation reaches its held middle, whose bonds changed by up to 3.6% and whose forces reach 1.5 eV/Å. So a thicker slab may give a lower work. The cut's two faces differ, and charge or a field can pass between them through so thin a slab. The work may then depend on its thickness. The rigid cut has no gap, as is usual for a polar cut, whose work may be much lower with a stepped cut in a larger cell than was searched.", "r2SCAN": 5.77, "PBEsol": 5.4, "r2SCAN+rVV10": 6.14}], "agreement": {"margin": 0.03, "all methods": {"on_each_member's_sign": {"agree": 3, "disagree": 0}, "on_each_pair's_order": {"agree": 2, "disagree": 0, "too_close_to_tell": 1}}, "PBEsol against r2SCAN": {"on_each_member's_sign": {"agree": 3, "disagree": 0}, "on_each_pair's_order": {"agree": 2, "disagree": 0, "too_close_to_tell": 1}, "mean_difference": -0.377, "mean_absolute_difference_as_percent_of_the_mean_size": 6.1, "mean_absolute_difference_in_changes_between_members_as_percent_of_their_mean_size": 3.2}, "r2SCAN+rVV10 against r2SCAN": {"on_each_member's_sign": {"agree": 3, "disagree": 0}, "on_each_pair's_order": {"agree": 2, "disagree": 0, "too_close_to_tell": 1}, "mean_difference": 0.357, "mean_absolute_difference_as_percent_of_the_mean_size": 5.8, "mean_absolute_difference_in_changes_between_members_as_percent_of_their_mean_size": 2.4}}}, {"quantity": "the peak of the rigid traction, in GPa", "methods_and_checks": ["The work of separation is the energy to part the crystal at a cut, per unit area, and so is the sum of the two new faces' energies. The rigid one moves the two sides apart with no atom relaxed, and the traction is its slope with the opening. r²SCAN relaxed a member in VASP 6.6.1 (a patched build), and any other functional is a single point on its structures, strained to its own lattice but for HSE06 and r²SCAN+rVV10. On the cases calculated so far, the main method missed its check against published measurements, most of them taken from abstracts or at second hand: Griffith's toughness was off by 31% (0.18 MPa√m) at the median of 37 measured planes of brittle crystals, and too low in 25, and the order was right in 92% of the pairs whose measurements differ by over 30%. The plane of lowest toughness was one that is seen to cleave most readily in 36 of 47 crystals."], "members": [{"member": "(1 1 1)", "note": "No wider cell was searched. The clean slab's relaxation reaches its held middle, whose bonds changed by up to 1.3% and whose forces reach 1.4 eV/Å. So a thicker slab may give a lower work. The clean slab relaxed without the dipole correction, though its faces' levels differ by 4.2 eV. With it its ions would move a little, and those levels with them. The cut's two faces differ, and charge or a field can pass between them through so thin a slab. The work may then depend on its thickness. The rigid cut has no gap, as is usual for a polar cut, whose work may be much lower with a stepped cut in a larger cell than was searched.", "r2SCAN": 49.3, "PBEsol": 45.8, "r2SCAN+rVV10": 50.2}, {"member": "(1 0 0)", "note": "No wider cell was searched. Atoms over 2 Å below the clean slab's faces moved by up to 1.8 Å, which in a metastable crystal may begin another phase. Part of the gain would then be the crystal's, and grow with the slab's thickness. The cut's two faces differ, and charge or a field can pass between them through so thin a slab. The work may then depend on its thickness. The rigid cut has no gap, as is usual for a polar cut, whose work may be much lower with a stepped cut in a larger cell than was searched.", "r2SCAN": 33.1, "PBEsol": 31.1, "r2SCAN+rVV10": 34.2}, {"member": "(3 1 1)", "note": "No wider cell was searched. The clean slab's relaxation reaches its held middle, whose bonds changed by up to 3.6% and whose forces reach 1.5 eV/Å. So a thicker slab may give a lower work. The cut's two faces differ, and charge or a field can pass between them through so thin a slab. The work may then depend on its thickness. The rigid cut has no gap, as is usual for a polar cut, whose work may be much lower with a stepped cut in a larger cell than was searched.", "r2SCAN": 39.0, "PBEsol": 36.5, "r2SCAN+rVV10": 40.0}], "agreement": {"margin": 0.3, "all methods": {"on_each_member's_sign": {"agree": 3, "disagree": 0}, "on_each_pair's_order": {"agree": 3, "disagree": 0}}, "PBEsol against r2SCAN": {"on_each_member's_sign": {"agree": 3, "disagree": 0}, "on_each_pair's_order": {"agree": 3, "disagree": 0}, "mean_difference": -2.67, "mean_absolute_difference_as_percent_of_the_mean_size": 6.6, "mean_absolute_difference_in_changes_between_members_as_percent_of_their_mean_size": 9.3}, "r2SCAN+rVV10 against r2SCAN": {"on_each_member's_sign": {"agree": 3, "disagree": 0}, "on_each_pair's_order": {"agree": 3, "disagree": 0}, "mean_difference": 1.0, "mean_absolute_difference_as_percent_of_the_mean_size": 2.5, "mean_absolute_difference_in_changes_between_members_as_percent_of_their_mean_size": 1.2}}}, {"quantity": "Griffith's toughness at its least, in MPa√m", "methods_and_checks": ["The work of separation is the energy to part the crystal at a cut, per unit area, and so is the sum of the two new faces' energies. The rigid one moves the two sides apart with no atom relaxed, and the traction is its slope with the opening. r²SCAN relaxed a member in VASP 6.6.1 (a patched build), and any other functional is a single point on its structures, strained to its own lattice but for HSE06 and r²SCAN+rVV10. On the cases calculated so far, the main method missed its check against published measurements, most of them taken from abstracts or at second hand: Griffith's toughness was off by 31% (0.18 MPa√m) at the median of 37 measured planes of brittle crystals, and too low in 25, and the order was right in 92% of the pairs whose measurements differ by over 30%. The plane of lowest toughness was one that is seen to cleave most readily in 36 of 47 crystals."], "members": [{"member": "(1 1 1)", "note": "No wider cell was searched. The clean slab's relaxation reaches its held middle, whose bonds changed by up to 1.3% and whose forces reach 1.4 eV/Å. So a thicker slab may give a lower work. The clean slab relaxed without the dipole correction, though its faces' levels differ by 4.2 eV. With it its ions would move a little, and those levels with them. The cut's two faces differ, and charge or a field can pass between them through so thin a slab. The work may then depend on its thickness. The rigid cut has no gap, as is usual for a polar cut, whose work may be much lower with a stepped cut in a larger cell than was searched.", "r2SCAN": 1.31}, {"member": "(1 0 0)", "note": "No wider cell was searched. Atoms over 2 Å below the clean slab's faces moved by up to 1.8 Å, which in a metastable crystal may begin another phase. Part of the gain would then be the crystal's, and grow with the slab's thickness. The cut's two faces differ, and charge or a field can pass between them through so thin a slab. The work may then depend on its thickness. The rigid cut has no gap, as is usual for a polar cut, whose work may be much lower with a stepped cut in a larger cell than was searched.", "r2SCAN": 1.07}, {"member": "(3 1 1)", "note": "No wider cell was searched. The clean slab's relaxation reaches its held middle, whose bonds changed by up to 3.6% and whose forces reach 1.5 eV/Å. So a thicker slab may give a lower work. The cut's two faces differ, and charge or a field can pass between them through so thin a slab. The work may then depend on its thickness. The rigid cut has no gap, as is usual for a polar cut, whose work may be much lower with a stepped cut in a larger cell than was searched.", "r2SCAN": 1.08}]}]}